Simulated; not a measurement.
{"material": "Pm-3m ScF₃(100) on Pmc2₁ InGaN₂(100) [wurtzite (11-20)]", "family": "junctions of semiconductors and insulators", "design": {"substrate": "InGaN2", "film": "ScF3", "fit": 1}, "method": "One abrupt interface between two stoichiometric slabs in vacuum, at 0 K, with the film strained to the substrate. Indices are on the axes of each space group's standard setting. Each crystal was relaxed beforehand in r²SCAN+rVV10 in VASP. The learned potential PET-MAD ranked its faces and endings, and with D3 chose the arrangement, and but for magnetic metals and some other magnets set the film's thinning and inner displacements and each slab's far face, which DFT holds as they are. r²SCAN+rVV10 in our DFT code (PAW, 480 eV, dipole correction) relaxed up to 6 Å on each side of the interface, and the same atoms of each slab alone, for up to three pairs of endings. The values are those of the pair with the highest work of separation less the cost of its two cuts, which is the potential's less what the bare slabs gain in DFT. Band edges are those of the unstrained bulk crystals in HSE06, plus any spin–orbit shift from r²SCAN in VASP, lined up by the atoms' potentials in each slab's middle, and followed to the interface along any field there.", "check_against_measurements": {"summary": "The valence offsets were compared with published measurements on 103 pairs, whatever face was measured, and the conduction offsets on 40, many of them derived from measured gaps. They were 0.91 and 0.93 eV off (root mean square). Half of the valence offsets were within 0.38 eV, but 19 missed by over 1 eV, and the worst by 3.9 eV. Sorted afterwards, those with a face that is said to be made neutral by a partly filled plane, or with a warning of a field, did no better than predicting no change, and those with a gap of over 6 eV were about 1.2 eV off. The work and the dipole are unchecked. About a fifth of the library was added after this comparison: most of its magnets, ordered alloys and semimetals, every crystal of over 24 atoms, and those with Pr, Nd or a noble gas.", "properties": {"valence offset": {"bar": "missed, with a mean error in a change of 0.92 eV, against a bar of 0.35 and 1.76 for predicting no change", "least_change_taken_as_resolved": "0.95 eV"}, "conduction offset": {"bar": "missed, with a mean error in a change of 0.70 eV, against a bar of 0.35 and 1.42 for predicting no change", "least_change_taken_as_resolved": "0.95 eV"}}}, "warnings": ["Under this face, InGaN₂'s ordered cell has planes with unlike shares of In and Ga, where a random alloy's are alike. So its bare levels and the values belong to this ordering and ending, and needn't be the alloy's.", "InGaN₂ is a small ordered cell, which stands for a crystal whose mixed atoms are usually disordered. Its gap and band edges may differ from a random one's by a few tenths of an eV.", "Nothing tests how far the two crystals would react in time, or whether this interface could be grown. Other faces, endings or oxygen contents can give very different values."], "caution": "Some of these results are doubtful; see the notes after them.", "substrate": {"formula": "InGaN2", "space_group": "Pmc2_1", "lattice_lengths_A": [3.341, 5.848, 5.45], "face": "(100)", "cells_in_the_ending": 1, "outer_planes_before_relaxing": "In₂N₂, Ga₂N₂ at 1.7 Å", "on_the_relaxed_bare_face": "each element's outermost atom lies at a depth of 0.0 Å for N, 0.1 Å for In and 1.6 Å for Ga", "hse06_gap_eV": 1.59, "r2scan_rvv10_gap_without_spin_orbit_coupling_eV": 0.82, "spin_orbit_coupling_included": true, "bare_ionisation_energy_eV": 5.53, "bare_electron_affinity_eV": 3.94}, "film": {"formula": "ScF3", "space_group": "Pm-3m", "lattice_lengths_A": [4.032, 4.032, 4.032], "face": "(100)", "cells_in_the_ending": 2, "outer_planes_before_relaxing": "F, Sc₂F₄ at 2.0 Å", "on_the_relaxed_bare_face": "each element's outermost atom lies at a depth of 0.0 Å for F and 1.8 Å for Sc", "note": "The lattice lengths are the unstrained crystal's, and the bare levels the strained film's.", "hse06_gap_eV": 8.79, "r2scan_rvv10_gap_without_spin_orbit_coupling_eV": 6.98, "spin_orbit_coupling_included": false, "bare_ionisation_energy_eV": 12.01, "bare_electron_affinity_eV": 3.22}, "fit": "2 cells of ScF₃(100) on 1 of InGaN₂(100), with [01-1] along [001], in 31.9 Å² and 96 atoms; the film is strained by +2.6% and −4.4% in the plane and +0.3% along its normal", "values": {"valence_offset_eV": -4.12, "conduction_offset_eV": 3.08, "work_of_separation_J_per_m2": 1.64, "shortest_distance_across_A": 2.13, "interface_dipole_eV": 2.36, "alignment": "straddling (type I), with the lower conduction edge in InGaN₂ and the higher valence edge in InGaN₂"}, "standard_errors": {}, "definitions": {"valence_offset_eV": "The film's valence edge less the substrate's.", "conduction_offset_eV": "The film's conduction edge less the substrate's.", "work_of_separation_J_per_m2": "The energy to part the interface into two relaxed slabs, with the film still strained.", "shortest_distance_across_A": "The shortest distance between an atom of the substrate and one of the film.", "interface_dipole_eV": "How far joining raises the film's levels against the substrate's, from where a common vacuum level puts them."}, "search": ["the learned potential PET-MAD, with D3's dispersion, relaxed 32 placings of 2 pairs of endings, and has a work of separation of 1.57 J/m² for this one", "InGaN₂ ends, before relaxing and in one cell of its face, in In₂N₂, Ga₂N₂ at 1.7 Å", "ScF₃(100) is made neutral by a partly filled outer plane, and ends, before relaxing and in 2 cells of its face, in F, Sc₂F₄ at 2.0 Å", "InGaN₂'s indices are on its ordered cell's axes, and its (100) is the (11-20) face of its parent wurtzite"], "other_endings": ["in the same DFT with InGaN₂ ending in Ga₂N₂, In₂N₂ at 1.7 Å, which ranks 0.10 J/m² behind: valence offset −3.38 eV, conduction offset +3.82 eV, dipole +1.91 eV and work of separation 1.55 J/m², with a bare ionisation energy of 6.71 eV for InGaN₂ and F–Ga nearest across (its joined cell's furthest atom, of F, moved 2.76 Å; less sure, for a rearranged joined cell)"], "bonding": "shortest distance across 2.13 Å (F–In, the film's atom first); contacts within 1.17 times their covalent radii and 0.7 Å of both atoms' shortest: F–In 3.1 per nm² at 2.13 Å, Sc–N 6.3 per nm² at 2.21–2.25 Å", "structure": {"cell_A": [[5.45, 0.0, 0.0], [0.0, 5.848, 0.0], [0.0, 0.0, 56.0]], "symbols": "Ga Ga N N In In N N Ga Ga N N In In N N Ga Ga N N In In N N Ga Ga N N In In N N Ga Ga N N In In N N Ga Ga N N In In N N Ga Ga N N In In N N F Sc F F Sc F F F F Sc F F Sc F F F F Sc F F Sc F F F F Sc F F Sc F F F F Sc F F Sc F F F", "substrate_atoms": 56, "positions_from_the_learned_potential_A": [[2.82, 3.64, 7.35], [0.09, 2.21, 7.35], [4.62, 3.78, 7.03], [1.89, 2.07, 7.03], [5.43, 4.88, 8.66], [2.7, 0.97, 8.66], [2.15, 4.76, 8.77], [4.87, 1.09, 8.77], [2.74, 3.85, 10.44], [0.01, 2.0, 10.44], [4.68, 3.78, 10.39], [1.96, 2.07, 10.39], [0.0, 4.84, 12.08], [2.73, 1.01, 12.08], [2.17, 4.77, 12.08], [4.9, 1.08, 12.08], [2.73, 3.86, 13.75], [0.01, 1.99, 13.75], [4.68, 3.76, 13.75], [1.95, 2.09, 13.75], [0.0, 4.84, 15.42], [2.73, 1.01, 15.42], [2.17, 4.77, 15.42], [4.9, 1.08, 15.42], [2.73, 3.86, 17.09], [0.01, 1.99, 17.09], [4.68, 3.76, 17.09], [1.95, 2.09, 17.09], [0.0, 4.84, 18.76], [2.73, 1.01, 18.76], [2.17, 4.77, 18.76], [4.9, 1.08, 18.76], [2.73, 3.86, 20.43], [0.01, 1.99, 20.43], [4.68, 3.76, 20.43], [1.95, 2.09, 20.43], [0.0, 4.84, 22.1], [2.73, 1.01, 22.1], [2.17, 4.77, 22.1], [4.9, 1.08, 22.1], [2.73, 3.86, 23.77], [0.01, 1.99, 23.77], [4.68, 3.76, 23.77], [1.95, 2.09, 23.77], [5.45, 4.84, 25.44], [2.73, 1.0, 25.43], [2.17, 4.77, 25.43], [4.9, 1.08, 25.43], [2.7, 3.86, 27.11], [0.01, 1.98, 27.1], [4.66, 3.76, 27.13], [1.95, 2.08, 27.1], [5.44, 4.91, 28.72], [2.79, 0.95, 28.71], [2.11, 4.77, 28.73], [4.9, 1.11, 28.74], [0.03, 1.27, 48.97], [0.01, 1.24, 47.14], [1.37, 2.76, 47.02], [4.05, 2.73, 47.06], [2.73, 4.16, 46.81], [4.09, 5.57, 47.06], [1.4, 5.59, 47.05], [0.01, 1.24, 44.93], [2.74, 4.17, 44.89], [0.01, 1.24, 42.9], [1.37, 2.71, 42.9], [4.1, 2.71, 42.9], [2.74, 4.17, 42.9], [4.1, 5.63, 42.9], [1.37, 5.63, 42.9], [0.01, 1.24, 40.88], [2.74, 4.17, 40.88], [0.01, 1.24, 38.86], [1.37, 2.71, 38.86], [4.1, 2.71, 38.86], [2.74, 4.17, 38.86], [4.1, 5.63, 38.86], [1.37, 5.63, 38.86], [0.01, 1.24, 36.84], [2.74, 4.17, 36.84], [0.01, 1.24, 34.81], [1.37, 2.71, 34.81], [4.1, 2.71, 34.81], [2.74, 4.17, 34.81], [4.1, 5.63, 34.81], [1.37, 5.63, 34.81], [5.2, 1.28, 32.81], [3.0, 4.14, 32.78], [5.33, 1.72, 30.87], [0.72, 3.43, 31.72], [4.2, 3.44, 30.22], [2.38, 4.32, 30.88], [3.58, 0.28, 30.89], [0.94, 5.81, 30.92], [1.83, 2.28, 30.08]], "relaxed_positions_A": [[2.82, 3.64, 7.35], [0.09, 2.21, 7.35], [4.62, 3.78, 7.03], [1.89, 2.07, 7.03], [5.43, 4.88, 8.66], [2.7, 0.97, 8.66], [2.15, 4.76, 8.77], [4.87, 1.09, 8.77], [2.74, 3.85, 10.44], [0.01, 2.0, 10.44], [4.68, 3.78, 10.39], [1.96, 2.07, 10.39], [0.0, 4.84, 12.08], [2.73, 1.01, 12.08], [2.17, 4.77, 12.08], [4.9, 1.08, 12.08], [2.73, 3.86, 13.75], [0.01, 1.99, 13.75], [4.68, 3.76, 13.75], [1.95, 2.09, 13.75], [0.0, 4.84, 15.42], [2.73, 1.01, 15.42], [2.17, 4.77, 15.42], [4.9, 1.08, 15.42], [2.73, 3.86, 17.09], [0.01, 1.99, 17.09], [4.68, 3.76, 17.09], [1.95, 2.09, 17.09], [0.0, 4.84, 18.76], [2.73, 1.01, 18.76], [2.17, 4.77, 18.76], [4.9, 1.08, 18.76], [2.73, 3.86, 20.43], [0.01, 1.99, 20.43], [4.68, 3.76, 20.43], [1.95, 2.09, 20.43], [0.0, 4.84, 22.1], [2.73, 1.01, 22.1], [2.17, 4.77, 22.1], [4.9, 1.08, 22.1], [2.73, 3.86, 23.77], [0.01, 1.99, 23.77], [4.68, 3.76, 23.77], [1.95, 2.09, 23.77], [5.45, 4.83, 25.44], [2.73, 1.01, 25.43], [2.17, 4.77, 25.43], [4.9, 1.08, 25.43], [2.71, 3.86, 27.12], [0.02, 1.99, 27.11], [4.66, 3.76, 27.13], [1.96, 2.08, 27.11], [5.44, 4.9, 28.74], [2.79, 0.95, 28.71], [2.11, 4.77, 28.73], [4.91, 1.1, 28.74], [0.03, 1.27, 48.95], [0.01, 1.24, 47.12], [1.37, 2.76, 47.0], [4.05, 2.73, 47.04], [2.73, 4.17, 46.79], [4.09, 5.57, 47.04], [1.4, 5.59, 47.03], [0.01, 1.24, 44.91], [2.74, 4.17, 44.87], [0.01, 1.24, 42.88], [1.37, 2.71, 42.88], [4.1, 2.71, 42.88], [2.74, 4.17, 42.88], [4.1, 5.63, 42.88], [1.37, 5.63, 42.88], [0.01, 1.24, 40.86], [2.74, 4.17, 40.86], [0.01, 1.24, 38.84], [1.37, 2.71, 38.84], [4.1, 2.71, 38.84], [2.74, 4.17, 38.84], [4.1, 5.63, 38.84], [1.37, 5.63, 38.84], [0.01, 1.24, 36.81], [2.74, 4.17, 36.81], [0.01, 1.24, 34.79], [1.37, 2.71, 34.79], [4.1, 2.71, 34.79], [2.74, 4.17, 34.79], [4.1, 5.63, 34.79], [1.37, 5.63, 34.79], [5.19, 1.29, 32.8], [3.0, 4.14, 32.77], [5.34, 1.72, 30.86], [0.72, 3.43, 31.72], [4.2, 3.45, 30.22], [2.37, 4.32, 30.87], [3.58, 0.28, 30.9], [0.94, 5.81, 30.93], [1.83, 2.27, 30.08]], "largest_force_eV_per_A": 0.056}, "notes_on_the_results": {"warnings": ["ScF₃'s bare levels, and so the dipole, are those of its partly filled plane, and may be far from a real surface's. So may the line-up, where the crystals hardly bond.", "The joined cell has rearranged, moving an atom of F in ScF₃ by 2.5 Å, and another search could end elsewhere."]}, "run_times": ["structure search with the learned potential PET-MAD and D3 (96 atoms): 224 s on 16 vCPUs (Intel Xeon).", "r²SCAN+rVV10 potentials and edges of a bulk crystal in our DFT code, 2 runs (4 to 8 atoms): 4 to 6 s each on 16 vCPUs (AMD EPYC).", "HSE06 band edges of a bulk crystal in our DFT code, 2 runs (4 to 8 atoms): 5 to 22 s each on 16 vCPUs (AMD EPYC).", "r²SCAN+rVV10 relaxation of a slab in our DFT code, 5 runs (40 to 96 atoms): 69 to 397 s each on 16 vCPUs (Intel Xeon).", "r²SCAN+rVV10 single point of a slab in our DFT code, 5 runs (40 to 96 atoms): 22 to 143 s each on 16 vCPUs (AMD EPYC, Intel Xeon)."]}